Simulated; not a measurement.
{"series": "Clusters of 3 atoms on α-cristobalite SiO₂(101) with 4.9 F per nm²", "what_changes": "the metal", "about": "These values are gathered from the members' own records, and the series may have further members that aren't given here. A pair of members is compared in the methods that have both. The methods disagree on it if two put it in opposite orders, each by more than any stated margin, and it's otherwise too close to tell if one is within that margin. Signs are counted likewise. A percentage is null where the mean size is within the margin. Agreement between methods doesn't show that they're right.", "quantities": [{"quantity": "heaped less flat, for the whole cluster (positive if flat is lower), in eV", "methods_and_checks": ["Slab DFT in our DFT code, on the lowest flat and heaped clusters that a search with learned potentials and DFT found. Each semilocal method relaxed those, and any hybrid's or VASP's values are single points. A positive binding is a gain. One that breaks or much stretches a bond of the slab counts as reacted, and is used only where no other was found, or where most clusters react. A cluster is heaped if an atom sits on top of others, or stands over 1.2 Å above one and clearly further from the slab, so an upright one counts. Any other is called flat, and can be tilted, puckered or even three-dimensional. Either may be a saddle. This method missed our own marks against measurements. In r²SCAN+rVV10, dimers' binding on metals had a median error of 47% (0.09 eV; always guessing the measured median gives 34%), too strong in 6 of 14, with the right sign in 10 of 11 changes over 0.1 eV. Lone atoms' binding, nearly all on metals, had a median error of 26% (0.53 eV; always guessing the measured median gives 15%), too strong in 21 of 26, with the right sign in 48 of 62 changes over 0.1 eV. Whether the flat cluster of six is the lower gave the observed wetting in 50 of 59 pairs, and wrongly said 'wets' in 9 and 'does not wet' in 0, while guessing that metals alone are wetted gets 50. No nitride, silica or passivated face was among these. The search can miss a form's lowest cluster, and the slab, its mesh or a sheet's cell can be too small. A search of twice the effort from another seed, on 25 random pairs whose surface mostly stays intact, ended over 0.1 eV lower for 8 of 129 structures and as much higher for 1 (by at most 1.2 eV, or 11% of that one's binding against free atoms). It found 6 forms that the first hadn't, and missed 3. With a denser mesh (and a metal one layer thicker) or a wider sheet, the binding per atom of 12 clusters of four against free atoms moved by at most 0.09 eV (2%). Heaped less flat moved by at most 0.11 eV (10% of its mean size), but for one case whose new search missed the lowest heap, by 2.0 eV."], "members": [{"member": "Ag", "r²SCAN+rVV10": 0.03, "PBEsol": -0.01, "rev-vdW-DF2": 0.02}, {"member": "Al", "note": "A reacted structure lies 1.7 eV lower in r²SCAN+rVV10. Its own record lists doubts.", "r²SCAN+rVV10": 0.12, "PBEsol": 0.07, "rev-vdW-DF2": 0.12}, {"member": "Au", "note": "Its flat form's atoms differ in height by 1.0 Å, so that form isn't a level layer.", "r²SCAN+rVV10": -0.13, "PBEsol": -0.08, "rev-vdW-DF2": -0.06}, {"member": "Co", "note": "Its flat form's atoms differ in height by 0.9 Å, so that form isn't a level layer. A reacted structure lies 0.6 eV lower in r²SCAN+rVV10. Its own record lists doubts.", "r²SCAN+rVV10": 0.04, "PBEsol": 0.06, "rev-vdW-DF2": 0.04}, {"member": "Cu", "note": "Its flat form's atoms differ in height by 1.0 Å, so that form isn't a level layer.", "r²SCAN+rVV10": -0.13, "rev-vdW-DF2": -0.11}, {"member": "Fe", "note": "Its flat form's atoms differ in height by 0.9 Å, so that form isn't a level layer. A reacted structure lies 0.9 eV lower in r²SCAN+rVV10. Its own record lists doubts.", "r²SCAN+rVV10": -0.23}, {"member": "In", "note": "Its flat form's atoms differ in height by 1.3 Å, so that form isn't a level layer. Its own record lists doubts.", "r²SCAN+rVV10": -0.03, "PBEsol": -0.01, "rev-vdW-DF2": 0.0}, {"member": "Ir", "note": "A reacted structure lies 0.9 eV lower in r²SCAN+rVV10. Its own record lists doubts.", "r²SCAN+rVV10": -1.09, "rev-vdW-DF2": -0.47}, {"member": "Mg", "note": "Its flat form's atoms differ in height by 1.2 Å, so that form isn't a level layer.", "r²SCAN+rVV10": 0.2, "PBEsol": 0.06, "rev-vdW-DF2": 0.07}, {"member": "Mn", "note": "Its flat form's atoms differ in height by 1.1 Å, so that form isn't a level layer. Its own record lists doubts.", "r²SCAN+rVV10": -0.7, "PBEsol": -1.34, "rev-vdW-DF2": -0.9}, {"member": "Mo", "note": "Its flat form's atoms differ in height by 1.1 Å, so that form isn't a level layer. A reacted structure lies 1.1 eV lower in r²SCAN+rVV10. Its own record lists doubts.", "r²SCAN+rVV10": 0.93, "PBEsol": 0.99, "rev-vdW-DF2": 0.79}, {"member": "Ni", "note": "A reacted structure lies 0.5 eV lower in r²SCAN+rVV10. Its own record lists doubts.", "r²SCAN+rVV10": -0.12, "PBEsol": -0.12, "rev-vdW-DF2": -0.02}, {"member": "Pd", "note": "Its flat form's atoms differ in height by 0.8 Å, so that form isn't a level layer. Its own record lists doubts.", "r²SCAN+rVV10": -0.27, "rev-vdW-DF2": -0.19}, {"member": "Re", "note": "A reacted structure lies 2.9 eV lower in r²SCAN+rVV10. Its own record lists doubts.", "r²SCAN+rVV10": -0.13}, {"member": "Rh", "note": "Its flat form's atoms differ in height by 1.5 Å, so that form isn't a level layer. A reacted structure lies 0.6 eV lower in r²SCAN+rVV10. Its own record lists doubts.", "r²SCAN+rVV10": 0.07, "PBEsol": 0.32, "rev-vdW-DF2": 0.0}, {"member": "Ru", "note": "A reacted structure lies 0.5 eV lower in r²SCAN+rVV10. Its own record lists doubts.", "r²SCAN+rVV10": -0.14, "PBEsol": -0.32, "rev-vdW-DF2": -0.27}, {"member": "Sb", "r²SCAN+rVV10": 0.03, "PBEsol": 0.0, "rev-vdW-DF2": 0.03}, {"member": "Sn", "note": "Its own record lists doubts.", "r²SCAN+rVV10": 0.1, "PBEsol": 0.04, "rev-vdW-DF2": 0.03}, {"member": "Ta", "note": "Its flat form's atoms differ in height by 1.4 Å, so that form isn't a level layer. A reacted structure lies 2.0 eV lower in r²SCAN+rVV10. Its own record lists doubts.", "r²SCAN+rVV10": 0.41, "PBEsol": 0.4, "rev-vdW-DF2": 0.23}, {"member": "Ti", "note": "Its flat form's atoms differ in height by 1.1 Å, so that form isn't a level layer. A reacted structure lies 3.5 eV lower in r²SCAN+rVV10. Its own record lists doubts.", "r²SCAN+rVV10": 0.01, "PBEsol": -0.01, "rev-vdW-DF2": -0.03}], "agreement": {"margin": 0.05, "all methods": {"on_each_member's_sign": {"agree": 10, "disagree": 0, "too_close_to_tell": 8}, "on_each_pair's_order": {"agree": 108, "disagree": 4, "too_close_to_tell": 41}}, "rev-vdW-DF2 against r²SCAN+rVV10": {"on_each_member's_sign": {"agree": 10, "disagree": 0, "too_close_to_tell": 8}, "on_each_pair's_order": {"agree": 111, "disagree": 2, "too_close_to_tell": 40}, "mean_difference": -0.00278, "mean_absolute_difference_as_percent_of_the_mean_size": 41.5, "mean_absolute_difference_in_changes_between_members_as_percent_of_their_mean_size": 40.0}, "PBEsol against r²SCAN+rVV10": {"on_each_member's_sign": {"agree": 9, "disagree": 0, "too_close_to_tell": 6}, "on_each_pair's_order": {"agree": 77, "disagree": 1, "too_close_to_tell": 27}, "mean_difference": -0.0513, "mean_absolute_difference_as_percent_of_the_mean_size": 51.3, "mean_absolute_difference_in_changes_between_members_as_percent_of_their_mean_size": 51.8}}}, {"quantity": "binding per atom, against lone adatoms, in eV", "methods_and_checks": ["Slab DFT in our DFT code, on the lowest flat and heaped clusters that a search with learned potentials and DFT found. Each semilocal method relaxed those, and any hybrid's or VASP's values are single points. A positive binding is a gain. One that breaks or much stretches a bond of the slab counts as reacted, and is used only where no other was found, or where most clusters react. A cluster is heaped if an atom sits on top of others, or stands over 1.2 Å above one and clearly further from the slab, so an upright one counts. Any other is called flat, and can be tilted, puckered or even three-dimensional. Either may be a saddle. This method missed our own marks against measurements. In r²SCAN+rVV10, dimers' binding on metals had a median error of 47% (0.09 eV; always guessing the measured median gives 34%), too strong in 6 of 14, with the right sign in 10 of 11 changes over 0.1 eV. Lone atoms' binding, nearly all on metals, had a median error of 26% (0.53 eV; always guessing the measured median gives 15%), too strong in 21 of 26, with the right sign in 48 of 62 changes over 0.1 eV. Whether the flat cluster of six is the lower gave the observed wetting in 50 of 59 pairs, and wrongly said 'wets' in 9 and 'does not wet' in 0, while guessing that metals alone are wetted gets 50. No nitride, silica or passivated face was among these. The search can miss a form's lowest cluster, and the slab, its mesh or a sheet's cell can be too small. A search of twice the effort from another seed, on 25 random pairs whose surface mostly stays intact, ended over 0.1 eV lower for 8 of 129 structures and as much higher for 1 (by at most 1.2 eV, or 11% of that one's binding against free atoms). It found 6 forms that the first hadn't, and missed 3. With a denser mesh (and a metal one layer thicker) or a wider sheet, the binding per atom of 12 clusters of four against free atoms moved by at most 0.09 eV (2%). Heaped less flat moved by at most 0.11 eV (10% of its mean size), but for one case whose new search missed the lowest heap, by 2.0 eV."], "members": [{"member": "Ag", "r²SCAN+rVV10": 0.92, "PBEsol": 1.03, "rev-vdW-DF2": 0.85}, {"member": "Al", "note": "A reacted structure lies 1.7 eV lower in r²SCAN+rVV10. Its own record lists doubts.", "r²SCAN+rVV10": 1.27, "PBEsol": 1.37, "rev-vdW-DF2": 1.14}, {"member": "Au", "note": "Its flat form's atoms differ in height by 1.0 Å, so that form isn't a level layer.", "r²SCAN+rVV10": 1.25, "PBEsol": 1.38, "rev-vdW-DF2": 1.21}, {"member": "Co", "note": "Its flat form's atoms differ in height by 0.9 Å, so that form isn't a level layer. A reacted structure lies 0.6 eV lower in r²SCAN+rVV10. Its own record lists doubts.", "r²SCAN+rVV10": 1.55, "PBEsol": 2.34, "rev-vdW-DF2": 1.94}, {"member": "Cu", "note": "Its flat form's atoms differ in height by 1.0 Å, so that form isn't a level layer.", "r²SCAN+rVV10": 1.36, "PBEsol": 1.47, "rev-vdW-DF2": 1.23}, {"member": "Fe", "note": "Its flat form's atoms differ in height by 0.9 Å, so that form isn't a level layer. A reacted structure lies 0.9 eV lower in r²SCAN+rVV10. Its own record lists doubts.", "r²SCAN+rVV10": 1.56, "PBEsol": 2.31, "rev-vdW-DF2": 1.76}, {"member": "In", "note": "Its flat form's atoms differ in height by 1.3 Å, so that form isn't a level layer. Its own record lists doubts.", "r²SCAN+rVV10": 0.89, "PBEsol": 0.99, "rev-vdW-DF2": 0.82}, {"member": "Ir", "note": "A reacted structure lies 0.9 eV lower in r²SCAN+rVV10. Its own record lists doubts.", "r²SCAN+rVV10": 2.29}, {"member": "Mg", "note": "Its flat form's atoms differ in height by 1.2 Å, so that form isn't a level layer.", "r²SCAN+rVV10": 0.18, "PBEsol": 0.21, "rev-vdW-DF2": 0.08}, {"member": "Mn", "note": "Its flat form's atoms differ in height by 1.1 Å, so that form isn't a level layer. Its own record lists doubts.", "r²SCAN+rVV10": 0.86, "PBEsol": 1.29, "rev-vdW-DF2": 0.91}, {"member": "Mo", "note": "Its flat form's atoms differ in height by 1.1 Å, so that form isn't a level layer. A reacted structure lies 1.1 eV lower in r²SCAN+rVV10. Its own record lists doubts.", "r²SCAN+rVV10": 1.66, "PBEsol": 2.86, "rev-vdW-DF2": 2.55}, {"member": "Nb", "note": "Its flat form's atoms differ in height by 1.3 Å, so that form isn't a level layer. A reacted structure lies 2.2 eV lower in r²SCAN+rVV10. Its own record lists doubts.", "r²SCAN+rVV10": 2.71, "PBEsol": 3.63, "rev-vdW-DF2": 3.37}, {"member": "Ni", "note": "In r²SCAN+rVV10 the lone adatom has sunk into the surface, while 2 of the 3 atoms of the cluster that the energies use lie over 1.5 Å higher. So its bindings against lone adatoms include the cost of bringing those up, and don't say how atoms bind when they meet on top of the surface. A reacted structure lies 0.5 eV lower in r²SCAN+rVV10. Its own record lists doubts.", "r²SCAN+rVV10": 1.2, "PBEsol": 0.9, "rev-vdW-DF2": 1.03}, {"member": "Pd", "note": "Its flat form's atoms differ in height by 0.8 Å, so that form isn't a level layer. Its own record lists doubts.", "r²SCAN+rVV10": 0.75, "PBEsol": 0.75, "rev-vdW-DF2": 0.88}, {"member": "Re", "note": "A reacted structure lies 2.9 eV lower in r²SCAN+rVV10. Its own record lists doubts.", "r²SCAN+rVV10": 2.33, "PBEsol": 3.15, "rev-vdW-DF2": 2.71}, {"member": "Rh", "note": "Its flat form's atoms differ in height by 1.5 Å, so that form isn't a level layer. A reacted structure lies 0.6 eV lower in r²SCAN+rVV10. Its own record lists doubts.", "r²SCAN+rVV10": 1.33, "PBEsol": 1.45, "rev-vdW-DF2": 1.53}, {"member": "Ru", "note": "A reacted structure lies 0.5 eV lower in r²SCAN+rVV10. Its own record lists doubts.", "r²SCAN+rVV10": 2.09}, {"member": "Sb", "r²SCAN+rVV10": 1.69, "PBEsol": 2.03, "rev-vdW-DF2": 1.84}, {"member": "Sn", "note": "Its own record lists doubts.", "r²SCAN+rVV10": 1.71, "PBEsol": 1.92, "rev-vdW-DF2": 1.73}, {"member": "Ta", "note": "Its flat form's atoms differ in height by 1.4 Å, so that form isn't a level layer. A reacted structure lies 2.0 eV lower in r²SCAN+rVV10. Its own record lists doubts.", "r²SCAN+rVV10": 3.72, "PBEsol": 4.53, "rev-vdW-DF2": 3.93}, {"member": "Ti", "note": "Its flat form's atoms differ in height by 1.1 Å, so that form isn't a level layer. A reacted structure lies 3.5 eV lower in r²SCAN+rVV10. Its own record lists doubts.", "r²SCAN+rVV10": 1.92, "PBEsol": 2.79, "rev-vdW-DF2": 2.47}, {"member": "W", "note": "Its flat form's atoms differ in height by 1.1 Å, so that form isn't a level layer. A reacted structure lies 1.8 eV lower in r²SCAN+rVV10. Its own record lists doubts.", "r²SCAN+rVV10": 2.96, "PBEsol": 4.04}, {"member": "Zn", "note": "Its flat form's atoms differ in height by 1.4 Å, so that form isn't a level layer.", "r²SCAN+rVV10": 0.13, "PBEsol": 0.18, "rev-vdW-DF2": 0.03}], "agreement": {"margin": 0.04, "all methods": {"on_each_member's_sign": {"agree": 20, "disagree": 0, "too_close_to_tell": 1}, "on_each_pair's_order": {"agree": 188, "disagree": 11, "too_close_to_tell": 11}}, "PBEsol against r²SCAN+rVV10": {"on_each_member's_sign": {"agree": 21, "disagree": 0}, "on_each_pair's_order": {"agree": 192, "disagree": 10, "too_close_to_tell": 8}, "mean_difference": 0.413, "mean_absolute_difference_as_percent_of_the_mean_size": 29.0, "mean_absolute_difference_in_changes_between_members_as_percent_of_their_mean_size": 50.4}, "rev-vdW-DF2 against r²SCAN+rVV10": {"on_each_member's_sign": {"agree": 19, "disagree": 0, "too_close_to_tell": 1}, "on_each_pair's_order": {"agree": 173, "disagree": 6, "too_close_to_tell": 11}, "mean_difference": 0.151, "mean_absolute_difference_as_percent_of_the_mean_size": 16.0, "mean_absolute_difference_in_changes_between_members_as_percent_of_their_mean_size": 36.1}}}, {"quantity": "energy per atom over the bulk metal, in eV", "methods_and_checks": ["Slab DFT in our DFT code, on the lowest flat and heaped clusters that a search with learned potentials and DFT found. Each semilocal method relaxed those, and any hybrid's or VASP's values are single points. A positive binding is a gain. One that breaks or much stretches a bond of the slab counts as reacted, and is used only where no other was found, or where most clusters react. A cluster is heaped if an atom sits on top of others, or stands over 1.2 Å above one and clearly further from the slab, so an upright one counts. Any other is called flat, and can be tilted, puckered or even three-dimensional. Either may be a saddle. This method missed our own marks against measurements. In r²SCAN+rVV10, dimers' binding on metals had a median error of 47% (0.09 eV; always guessing the measured median gives 34%), too strong in 6 of 14, with the right sign in 10 of 11 changes over 0.1 eV. Lone atoms' binding, nearly all on metals, had a median error of 26% (0.53 eV; always guessing the measured median gives 15%), too strong in 21 of 26, with the right sign in 48 of 62 changes over 0.1 eV. Whether the flat cluster of six is the lower gave the observed wetting in 50 of 59 pairs, and wrongly said 'wets' in 9 and 'does not wet' in 0, while guessing that metals alone are wetted gets 50. No nitride, silica or passivated face was among these. The search can miss a form's lowest cluster, and the slab, its mesh or a sheet's cell can be too small. A search of twice the effort from another seed, on 25 random pairs whose surface mostly stays intact, ended over 0.1 eV lower for 8 of 129 structures and as much higher for 1 (by at most 1.2 eV, or 11% of that one's binding against free atoms). It found 6 forms that the first hadn't, and missed 3. With a denser mesh (and a metal one layer thicker) or a wider sheet, the binding per atom of 12 clusters of four against free atoms moved by at most 0.09 eV (2%). Heaped less flat moved by at most 0.11 eV (10% of its mean size), but for one case whose new search missed the lowest heap, by 2.0 eV."], "members": [{"member": "Ag", "r²SCAN+rVV10": 2.01, "PBEsol": 2.0, "rev-vdW-DF2": 1.76}, {"member": "Al", "note": "A reacted structure lies 1.7 eV lower in r²SCAN+rVV10. Its own record lists doubts.", "r²SCAN+rVV10": 2.23, "PBEsol": 2.27, "rev-vdW-DF2": 1.96}, {"member": "Au", "note": "Its flat form's atoms differ in height by 1.0 Å, so that form isn't a level layer.", "r²SCAN+rVV10": 2.21, "PBEsol": 2.24, "rev-vdW-DF2": 1.97}, {"member": "Co", "note": "Its flat form's atoms differ in height by 0.9 Å, so that form isn't a level layer. A reacted structure lies 0.6 eV lower in r²SCAN+rVV10. Its own record lists doubts.", "r²SCAN+rVV10": 3.07, "PBEsol": 3.31, "rev-vdW-DF2": 3.08}, {"member": "Cu", "note": "Its flat form's atoms differ in height by 1.0 Å, so that form isn't a level layer.", "r²SCAN+rVV10": 2.55, "PBEsol": 2.53, "rev-vdW-DF2": 2.23}, {"member": "Fe", "note": "Its flat form's atoms differ in height by 0.9 Å, so that form isn't a level layer. A reacted structure lies 0.9 eV lower in r²SCAN+rVV10. Its own record lists doubts.", "r²SCAN+rVV10": 3.14, "PBEsol": 3.25, "rev-vdW-DF2": 3.11}, {"member": "Ir", "note": "A reacted structure lies 0.9 eV lower in r²SCAN+rVV10. Its own record lists doubts.", "r²SCAN+rVV10": 4.42, "rev-vdW-DF2": 4.32}, {"member": "Mg", "note": "Its flat form's atoms differ in height by 1.2 Å, so that form isn't a level layer.", "r²SCAN+rVV10": 1.51, "PBEsol": 1.45, "rev-vdW-DF2": 1.16}, {"member": "Mo", "note": "Its flat form's atoms differ in height by 1.1 Å, so that form isn't a level layer. A reacted structure lies 1.1 eV lower in r²SCAN+rVV10. Its own record lists doubts.", "r²SCAN+rVV10": 4.11, "PBEsol": 4.2, "rev-vdW-DF2": 4.01}, {"member": "Nb", "note": "Its flat form's atoms differ in height by 1.3 Å, so that form isn't a level layer. A reacted structure lies 2.2 eV lower in r²SCAN+rVV10. Its own record lists doubts.", "r²SCAN+rVV10": 3.61, "PBEsol": 3.66, "rev-vdW-DF2": 3.52}, {"member": "Ni", "note": "A reacted structure lies 0.5 eV lower in r²SCAN+rVV10. Its own record lists doubts.", "r²SCAN+rVV10": 2.8, "PBEsol": 2.89, "rev-vdW-DF2": 2.73}, {"member": "Pd", "note": "Its flat form's atoms differ in height by 0.8 Å, so that form isn't a level layer. Its own record lists doubts.", "r²SCAN+rVV10": 2.73, "PBEsol": 2.76, "rev-vdW-DF2": 2.55}, {"member": "Re", "note": "A reacted structure lies 2.9 eV lower in r²SCAN+rVV10. Its own record lists doubts.", "r²SCAN+rVV10": 5.45, "PBEsol": 5.58, "rev-vdW-DF2": 5.22}, {"member": "Rh", "note": "Its flat form's atoms differ in height by 1.5 Å, so that form isn't a level layer. A reacted structure lies 0.6 eV lower in r²SCAN+rVV10. Its own record lists doubts.", "r²SCAN+rVV10": 3.59, "PBEsol": 3.79, "rev-vdW-DF2": 3.59}, {"member": "Ru", "note": "A reacted structure lies 0.5 eV lower in r²SCAN+rVV10. Its own record lists doubts.", "r²SCAN+rVV10": 4.06, "PBEsol": 4.39, "rev-vdW-DF2": 4.14}, {"member": "Ta", "note": "Its flat form's atoms differ in height by 1.4 Å, so that form isn't a level layer. A reacted structure lies 2.0 eV lower in r²SCAN+rVV10. Its own record lists doubts.", "r²SCAN+rVV10": 4.36, "PBEsol": 4.3, "rev-vdW-DF2": 4.15}, {"member": "Ti", "note": "Its flat form's atoms differ in height by 1.1 Å, so that form isn't a level layer. A reacted structure lies 3.5 eV lower in r²SCAN+rVV10. Its own record lists doubts.", "r²SCAN+rVV10": 2.7, "PBEsol": 2.8, "rev-vdW-DF2": 2.64}, {"member": "W", "note": "Its flat form's atoms differ in height by 1.1 Å, so that form isn't a level layer. A reacted structure lies 1.8 eV lower in r²SCAN+rVV10. Its own record lists doubts.", "r²SCAN+rVV10": 5.13, "PBEsol": 5.02}, {"member": "Zn", "note": "Its flat form's atoms differ in height by 1.4 Å, so that form isn't a level layer.", "r²SCAN+rVV10": 1.42, "PBEsol": 1.37, "rev-vdW-DF2": 0.96}], "agreement": {"margin": 0.04, "all methods": {"on_each_member's_sign": {"agree": 19, "disagree": 0}, "on_each_pair's_order": {"agree": 164, "disagree": 3, "too_close_to_tell": 3}}, "PBEsol against r²SCAN+rVV10": {"on_each_member's_sign": {"agree": 18, "disagree": 0}, "on_each_pair's_order": {"agree": 147, "disagree": 3, "too_close_to_tell": 3}, "mean_difference": 0.0628, "mean_absolute_difference_as_percent_of_the_mean_size": 3.1, "mean_absolute_difference_in_changes_between_members_as_percent_of_their_mean_size": 9.7}, "rev-vdW-DF2 against r²SCAN+rVV10": {"on_each_member's_sign": {"agree": 18, "disagree": 0}, "on_each_pair's_order": {"agree": 147, "disagree": 1, "too_close_to_tell": 5}, "mean_difference": -0.159, "mean_absolute_difference_as_percent_of_the_mean_size": 5.4, "mean_absolute_difference_in_changes_between_members_as_percent_of_their_mean_size": 13.1}}}]}